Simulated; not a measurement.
{"material": "R-3m KSmS₂(10-14) on Pnnm In₄Te₃(010)", "family": "junctions of semiconductors and insulators", "design": {"substrate": "In4Te3", "film": "KSmS2", "fit": 1}, "method": "One abrupt interface between two stoichiometric slabs in vacuum, at 0 K, with the film strained to the substrate. Indices are on the axes of each space group's standard setting. Each crystal was relaxed beforehand in r²SCAN+rVV10 in VASP. The learned potential PET-MAD ranked its faces and endings, and with D3 chose the arrangement, and but for magnetic metals and some other magnets set the film's thinning and inner displacements and each slab's far face, which DFT holds as they are. r²SCAN+rVV10 in our DFT code (PAW, 480 eV, dipole correction) relaxed up to 6 Å on each side of the interface, and the same atoms of each slab alone, for up to three pairs of endings. The values are those of the pair with the highest work of separation less the cost of its two cuts, which is the potential's less what the bare slabs gain in DFT. Band edges are those of the unstrained bulk crystals in HSE06, plus any spin–orbit shift from r²SCAN in VASP, lined up by the atoms' potentials in each slab's middle, and followed to the interface along any field there.", "check_against_measurements": {"summary": "The valence offsets were compared with published measurements on 103 pairs, whatever face was measured, and the conduction offsets on 40, many of them derived from measured gaps. They were 0.91 and 0.93 eV off (root mean square). Half of the valence offsets were within 0.38 eV, but 19 missed by over 1 eV, and the worst by 3.9 eV. Sorted afterwards, those with a face that is said to be made neutral by a partly filled plane, or with a warning of a field, did no better than predicting no change, and those with a gap of over 6 eV were about 1.2 eV off. The work and the dipole are unchecked. About a fifth of the library was added after this comparison: most of its magnets, ordered alloys and semimetals, every crystal of over 24 atoms, and those with Pr, Nd or a noble gas.", "properties": {"valence offset": {"bar": "missed, with a mean error in a change of 0.92 eV, against a bar of 0.35 and 1.76 for predicting no change", "least_change_taken_as_resolved": "0.95 eV"}, "conduction offset": {"bar": "missed, with a mean error in a change of 0.70 eV, against a bar of 0.35 and 1.42 for predicting no change", "least_change_taken_as_resolved": "0.95 eV"}}}, "known_limit": "Where our DFT code holds a lanthanide's 4f shell in the core, it uses pslibrary's PAW files with an added f projector. That projector was set by agreement with VASP, so a repeat in VASP isn't wholly independent.", "warnings": ["The 4f electrons of Sm are held in the core, as for a trivalent atom, by pslibrary's PAW files with an added f projector that was set by agreement with VASP.", "Only those faces of In₄Te₃ that have small cells were tried, so it may have one of lower energy.", "Nothing tests how far the two crystals would react in time, or whether this interface could be grown. Other faces, endings or oxygen contents can give very different values."], "substrate": {"formula": "In4Te3", "space_group": "Pnnm", "lattice_lengths_A": [12.834, 15.778, 4.45], "face": "(010)", "cells_in_the_ending": 1, "outer_planes_before_relaxing": "InTe, In at 1.8 Å, Te at 2.7 Å", "on_the_relaxed_bare_face": "each element's outermost atom lies at a depth of 0.0 Å for Te and 0.4 Å for In", "hse06_gap_eV": 0.47, "r2scan_rvv10_gap_without_spin_orbit_coupling_eV": 0.36, "spin_orbit_coupling_included": true, "bare_ionisation_energy_eV": 4.57, "bare_electron_affinity_eV": 4.11}, "film": {"formula": "KSmS2", "space_group": "R-3m", "lattice_lengths_A": [4.114, 4.114, 21.859], "face": "(10-14)", "cells_in_the_ending": 1, "outer_planes_before_relaxing": "KSmS, S at 0.3 Å, KSmS at 3.1 Å", "on_the_relaxed_bare_face": "each element's outermost atom lies at a depth of 0.0 Å for K, 0.0 Å for S and 0.3 Å for Sm", "note": "The lattice lengths are the unstrained crystal's, and the bare levels the strained film's.", "hse06_gap_eV": 3.09, "r2scan_rvv10_gap_without_spin_orbit_coupling_eV": 2.55, "spin_orbit_coupling_included": true, "bare_ionisation_energy_eV": 5.45, "bare_electron_affinity_eV": 2.36}, "fit": "3 cells of KSmS₂(10-14) on 2 of In₄Te₃(010), with [20-2-1] along [001], in 114.2 Å² and 168 atoms; the film is strained by +4.0% and +2.3% in the plane and −1.0% along its normal", "values": {"valence_offset_eV": -1.94, "conduction_offset_eV": 0.68, "work_of_separation_J_per_m2": 0.28, "shortest_distance_across_A": 2.84, "interface_dipole_eV": -1.06, "alignment": "straddling (type I), with the lower conduction edge in In₄Te₃ and the higher valence edge in In₄Te₃"}, "standard_errors": {}, "definitions": {"valence_offset_eV": "The film's valence edge less the substrate's.", "conduction_offset_eV": "The film's conduction edge less the substrate's.", "work_of_separation_J_per_m2": "The energy to part the interface into two relaxed slabs, with the film still strained.", "shortest_distance_across_A": "The shortest distance between an atom of the substrate and one of the film.", "interface_dipole_eV": "How far joining raises the film's levels against the substrate's, from where a common vacuum level puts them."}, "search": ["the learned potential PET-MAD, with D3's dispersion, relaxed 32 placings, and has a work of separation of 0.29 J/m² for this one", "In₄Te₃ ends, before relaxing and in one cell of its face, in InTe, In at 1.8 Å, Te at 2.7 Å", "KSmS₂ ends, before relaxing and in one cell of its face, in KSmS, S at 0.3 Å, KSmS at 3.1 Å", "the potential has no spin, and was given Y in place of Sm"], "other_endings": [], "bonding": "shortest distance across 2.84 Å (S–In, the film's atom first); contacts within 1.17 times their covalent radii and 0.7 Å of both atoms' shortest: S–In 0.9 per nm² at 2.84 Å, Sm–Te 0.9 per nm² at 3.24 Å, K–Te 0.9 per nm² at 3.33 Å, Sm–In 0.9 per nm² at 3.34 Å, K–In 0.9 per nm² at 3.50 Å", "structure": {"cell_A": [[8.9, 0.0, 0.0], [0.0, 12.834, 0.0], [0.0, 0.0, 60.48]], "symbols": "Te In In Te In In Te Te In In Te Te In In In In Te Te In In Te Te In In Te Te In In In In Te Te In In Te Te In In Te In In Te Te In In Te In In Te Te In In Te Te In In In In Te Te In In Te Te In In Te Te In In In In Te Te In In Te Te In In Te In In Te S K Sm S S K Sm S S K Sm S S K Sm S S K Sm S S K Sm S S K Sm S S K Sm S S K Sm S S K Sm S S K Sm S S K Sm S S K Sm S S K Sm S S K Sm S S K Sm S S K Sm S S K Sm S S K Sm S S K Sm S S K Sm S", "substrate_atoms": 84, "positions_from_the_learned_potential_A": [[8.9, 8.24, 6.98], [8.9, 11.35, 7.41], [2.22, 8.19, 8.74], [2.22, 10.95, 9.76], [2.23, 6.76, 11.14], [8.9, 10.9, 11.73], [2.23, 1.77, 11.54], [0.01, 8.15, 12.5], [2.22, 4.37, 12.66], [0.01, 0.58, 13.0], [0.0, 4.62, 14.53], [2.22, 10.92, 14.84], [2.22, 7.76, 14.91], [0.0, 1.87, 15.47], [0.0, 10.96, 16.63], [2.22, 5.08, 17.18], [2.22, 1.91, 17.25], [0.0, 8.21, 17.57], [0.0, 12.51, 18.95], [2.22, 8.41, 19.44], [0.0, 4.66, 19.6], [2.22, 11.08, 20.38], [0.0, 1.99, 20.55], [2.22, 6.1, 21.04], [2.22, 1.8, 22.42], [0.0, 8.33, 22.73], [0.0, 11.5, 22.8], [2.22, 4.54, 23.35], [2.22, 8.29, 24.52], [0.0, 1.34, 25.07], [0.0, 4.51, 25.14], [2.22, 11.04, 25.46], [2.23, 6.96, 26.98], [8.9, 10.78, 27.31], [2.22, 1.86, 27.44], [8.9, 8.2, 28.44], [2.16, 4.56, 28.49], [0.05, 0.37, 28.74], [8.89, 4.65, 30.43], [8.79, 1.86, 31.06], [2.21, 4.66, 33.32], [2.16, 1.71, 32.88], [4.45, 8.24, 6.98], [4.45, 11.35, 7.41], [6.67, 8.19, 8.74], [6.67, 10.95, 9.76], [6.68, 6.76, 11.14], [4.45, 10.9, 11.73], [6.68, 1.77, 11.54], [4.46, 8.15, 12.5], [6.67, 4.37, 12.66], [4.46, 0.58, 13.0], [4.45, 4.62, 14.53], [6.67, 10.92, 14.84], [6.67, 7.76, 14.91], [4.45, 1.87, 15.47], [4.45, 10.96, 16.63], [6.67, 5.08, 17.18], [6.67, 1.91, 17.25], [4.45, 8.21, 17.57], [4.45, 12.51, 18.95], [6.67, 8.41, 19.44], [4.45, 4.66, 19.6], [6.67, 11.08, 20.38], [4.45, 1.99, 20.55], [6.67, 6.1, 21.04], [6.67, 1.8, 22.42], [4.45, 8.33, 22.73], [4.45, 11.5, 22.8], [6.67, 4.54, 23.35], [6.67, 8.29, 24.52], [4.45, 1.34, 25.07], [4.45, 4.51, 25.14], [6.67, 11.04, 25.46], [6.68, 6.95, 26.98], [4.44, 10.75, 27.29], [6.68, 1.83, 27.52], [4.45, 8.19, 28.44], [6.66, 4.56, 28.51], [4.42, 0.35, 28.68], [4.42, 4.59, 30.43], [4.35, 1.77, 31.05], [6.23, 4.43, 33.17], [6.59, 1.38, 32.75], [7.19, 3.99, 53.5], [4.51, 1.85, 53.48], [8.88, 1.85, 53.14], [1.89, 3.99, 53.18], [0.16, 6.13, 50.53], [6.43, 4.01, 50.47], [2.05, 3.99, 50.47], [3.88, 1.86, 50.31], [2.07, 3.95, 47.71], [8.39, 1.9, 47.57], [3.94, 1.89, 47.57], [5.81, 4.12, 47.42], [4.06, 6.09, 44.76], [1.48, 4.04, 44.61], [5.93, 4.03, 44.61], [7.8, 1.98, 44.47], [6.05, 3.95, 41.8], [3.47, 1.9, 41.66], [7.92, 1.89, 41.66], [0.89, 4.12, 41.51], [7.98, 6.21, 38.91], [5.42, 4.06, 38.67], [0.95, 4.07, 38.75], [2.81, 1.95, 38.63], [1.01, 4.1, 36.03], [7.48, 1.89, 35.89], [2.93, 6.36, 36.02], [4.56, 4.08, 35.47], [7.19, 8.26, 53.5], [4.51, 6.13, 53.48], [8.88, 6.12, 53.14], [1.89, 8.27, 53.18], [0.16, 10.4, 50.53], [6.43, 8.28, 50.47], [2.05, 8.27, 50.47], [3.88, 6.14, 50.31], [2.07, 8.23, 47.71], [8.39, 6.17, 47.57], [3.94, 6.17, 47.57], [5.81, 8.4, 47.42], [4.06, 10.36, 44.76], [1.48, 8.31, 44.61], [5.93, 8.31, 44.61], [7.8, 6.26, 44.47], [6.05, 8.23, 41.8], [3.47, 6.17, 41.66], [7.92, 6.17, 41.66], [0.89, 8.4, 41.51], [7.98, 10.48, 38.91], [5.44, 8.37, 38.76], [0.91, 8.36, 38.78], [2.82, 6.22, 38.65], [1.05, 8.4, 36.04], [7.45, 6.41, 35.77], [2.97, 10.49, 36.1], [4.7, 8.38, 35.72], [7.19, 12.54, 53.5], [4.51, 10.41, 53.48], [8.88, 10.4, 53.14], [1.89, 12.55, 53.18], [0.16, 1.85, 50.53], [6.43, 12.56, 50.47], [2.05, 12.55, 50.47], [3.88, 10.42, 50.31], [2.07, 12.5, 47.71], [8.39, 10.45, 47.57], [3.94, 10.45, 47.57], [5.81, 12.68, 47.42], [4.06, 1.81, 44.76], [1.48, 12.59, 44.61], [5.93, 12.59, 44.61], [7.8, 10.54, 44.47], [6.05, 12.5, 41.8], [3.47, 10.45, 41.66], [7.92, 10.45, 41.66], [0.89, 12.68, 41.51], [7.99, 1.94, 38.93], [5.43, 12.62, 38.78], [0.93, 12.62, 38.78], [2.81, 10.48, 38.71], [1.03, 12.55, 36.09], [7.31, 10.58, 35.64], [2.9, 1.78, 35.96], [4.66, 12.58, 35.8]], "relaxed_positions_A": [[8.9, 8.24, 6.98], [8.9, 11.35, 7.41], [2.22, 8.19, 8.74], [2.22, 10.95, 9.76], [2.23, 6.76, 11.14], [8.9, 10.9, 11.73], [2.23, 1.77, 11.54], [0.01, 8.15, 12.5], [2.22, 4.37, 12.66], [0.01, 0.58, 13.0], [0.0, 4.62, 14.53], [2.22, 10.92, 14.84], [2.22, 7.76, 14.91], [0.0, 1.87, 15.47], [0.0, 10.96, 16.63], [2.22, 5.08, 17.18], [2.22, 1.91, 17.25], [0.0, 8.21, 17.57], [0.0, 12.51, 18.95], [2.22, 8.41, 19.44], [0.0, 4.66, 19.6], [2.22, 11.08, 20.38], [0.0, 1.99, 20.55], [2.22, 6.1, 21.04], [2.22, 1.8, 22.42], [0.0, 8.33, 22.73], [0.0, 11.5, 22.8], [2.22, 4.54, 23.35], [2.22, 8.29, 24.52], [0.0, 1.34, 25.07], [0.0, 4.51, 25.14], [2.22, 11.04, 25.46], [2.24, 6.99, 27.01], [8.9, 10.79, 27.29], [2.22, 1.91, 27.43], [8.9, 8.25, 28.46], [2.18, 4.58, 28.49], [0.05, 0.39, 28.71], [8.9, 4.65, 30.42], [8.79, 1.86, 31.03], [2.16, 4.62, 33.28], [2.16, 1.68, 32.83], [4.45, 8.24, 6.98], [4.45, 11.35, 7.41], [6.67, 8.19, 8.74], [6.67, 10.95, 9.76], [6.68, 6.76, 11.14], [4.45, 10.9, 11.73], [6.68, 1.77, 11.54], [4.46, 8.15, 12.5], [6.67, 4.37, 12.66], [4.46, 0.58, 13.0], [4.45, 4.62, 14.53], [6.67, 10.92, 14.84], [6.67, 7.76, 14.91], [4.45, 1.87, 15.47], [4.45, 10.96, 16.63], [6.67, 5.08, 17.18], [6.67, 1.91, 17.25], [4.45, 8.21, 17.57], [4.45, 12.51, 18.95], [6.67, 8.41, 19.44], [4.45, 4.66, 19.6], [6.67, 11.08, 20.38], [4.45, 1.99, 20.55], [6.67, 6.1, 21.04], [6.67, 1.8, 22.42], [4.45, 8.33, 22.73], [4.45, 11.5, 22.8], [6.67, 4.54, 23.35], [6.67, 8.29, 24.52], [4.45, 1.34, 25.07], [4.45, 4.51, 25.14], [6.67, 11.04, 25.46], [6.67, 6.99, 27.01], [4.45, 10.78, 27.28], [6.67, 1.87, 27.51], [4.45, 8.25, 28.47], [6.67, 4.59, 28.5], [4.41, 0.38, 28.67], [4.44, 4.62, 30.43], [4.38, 1.8, 31.03], [6.27, 4.39, 33.16], [6.6, 1.35, 32.73], [7.11, 4.0, 53.61], [4.44, 1.87, 53.6], [8.81, 1.86, 53.26], [1.81, 4.0, 53.3], [0.08, 6.14, 50.65], [6.35, 4.02, 50.59], [1.97, 4.0, 50.58], [3.81, 1.87, 50.43], [1.99, 3.96, 47.83], [8.31, 1.91, 47.68], [3.86, 1.91, 47.68], [5.73, 4.13, 47.54], [3.98, 6.1, 44.87], [1.4, 4.05, 44.73], [5.86, 4.04, 44.73], [7.73, 2.0, 44.58], [5.97, 3.96, 41.92], [3.39, 1.91, 41.77], [7.85, 1.91, 41.77], [0.82, 4.13, 41.63], [7.9, 6.22, 38.95], [5.4, 4.07, 38.74], [0.9, 4.08, 38.8], [2.82, 1.95, 38.71], [1.0, 4.09, 36.02], [7.46, 1.88, 35.9], [2.96, 6.36, 36.02], [4.63, 4.08, 35.46], [7.11, 8.27, 53.61], [4.44, 6.14, 53.6], [8.81, 6.14, 53.26], [1.81, 8.28, 53.3], [0.08, 10.41, 50.65], [6.35, 8.29, 50.59], [1.97, 8.28, 50.58], [3.81, 6.15, 50.43], [1.99, 8.24, 47.83], [8.31, 6.19, 47.68], [3.86, 6.18, 47.68], [5.73, 8.41, 47.54], [3.98, 10.38, 44.87], [1.4, 8.32, 44.73], [5.86, 8.32, 44.73], [7.73, 6.27, 44.58], [5.97, 8.24, 41.92], [3.39, 6.19, 41.77], [7.85, 6.18, 41.77], [0.82, 8.41, 41.63], [7.9, 10.5, 38.95], [5.41, 8.37, 38.83], [0.86, 8.37, 38.83], [2.83, 6.22, 38.71], [1.04, 8.4, 36.04], [7.46, 6.41, 35.77], [3.0, 10.5, 36.1], [4.78, 8.38, 35.77], [7.11, 12.55, 53.61], [4.44, 10.42, 53.6], [8.81, 10.41, 53.26], [1.81, 12.56, 53.3], [0.08, 1.86, 50.65], [6.35, 12.57, 50.59], [1.97, 12.56, 50.58], [3.81, 10.43, 50.43], [1.99, 12.52, 47.83], [8.31, 10.46, 47.68], [3.86, 10.46, 47.68], [5.73, 12.69, 47.54], [3.98, 1.82, 44.87], [1.4, 12.6, 44.73], [5.86, 12.6, 44.73], [7.73, 10.55, 44.58], [5.97, 12.52, 41.92], [3.39, 10.46, 41.77], [7.85, 10.46, 41.77], [0.82, 12.69, 41.63], [7.91, 1.95, 38.97], [5.4, 12.62, 38.86], [0.88, 12.63, 38.83], [2.82, 10.49, 38.77], [1.02, 12.56, 36.09], [7.35, 10.58, 35.61], [2.94, 1.8, 35.98], [4.76, 12.61, 35.85]], "largest_force_eV_per_A": 0.02}, "notes_on_the_results": {"warnings": ["In the slab of KSmS₂, the elements' potentials have shifted from the bulk's by amounts that differ by 0.28 eV, and their mean places its edges."]}, "run_times": ["structure search with the learned potential PET-MAD and D3 (168 atoms): 185 s on 16 vCPUs (AMD EPYC).", "r²SCAN+rVV10 potentials and edges of a bulk crystal in our DFT code, 2 runs (4 to 28 atoms): 5 to 22 s each on 16 vCPUs (AMD EPYC, Intel Xeon).", "HSE06 band edges of a bulk crystal in our DFT code (28 atoms): 15 s on 60 vCPUs (AMD EPYC).", "HSE06 band edges of a bulk crystal in our DFT code (4 atoms): 26 s on 16 vCPUs (Intel Xeon).", "r²SCAN+rVV10 relaxation of a slab in our DFT code, 3 runs (84 to 168 atoms): 84 to 1,019 s each on 16 vCPUs (AMD EPYC, Intel Xeon).", "r²SCAN+rVV10 single point of a slab in our DFT code, 3 runs (84 to 168 atoms): 64 to 657 s each on 16 vCPUs (AMD EPYC, Intel Xeon)."]}